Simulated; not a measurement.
{"property": "local vibrational modes of a defect", "host": "monoclinic ZrO₂", "formula": "ZrO2", "defect": "Si on a site of Zr paired with Ta on a site of Zr", "symbol": "Si_Zr–Ta_Zr", "charge": "-1", "space_group_of_the_host": "P2_1/c", "series": ["Local modes of Si on a site of Zr paired with another defect, in monoclinic ZrO₂", "Local modes of Si_Zr–Ta_Zr in monoclinic ZrO₂, by charge", "Local modes of Si_Zr–Ta_Zr(-1) across hosts"], "method": "Every value is calculated by DFT, and not measured, in the plane-wave PAW program VASP 6.6.1, and is in the meta-GGA r²SCAN unless it's under another method's name. The cell has 72 sites, on the lattice of r²SCAN in our DFT code, with one mean-value k-point, a cutoff of 500 eV and the PAW files O_GW_new, Si, Ta_sv_GW and Zr_sv_GW. Its charge has a uniform background, and its forces no correction for that. Each run began with a rough one in PBEsol, from neutral atoms, whose mismatch in charge can set off a BRMIX warning there. The form and spin that it starts from were the lowest at this charge in HSE06, in a search of many sites, shapes and spins in our DFT code, on an earlier build, in which this charge is stable for some Fermi levels. That leaves out states whose carrier spreads into the host's bands. Such a search misses a lower form in about 4% of cases. r²SCAN relaxed that start, and moved the light atom (Si#1) by ±0.02 Å along three axes. The other force constants began as the perfect supercell's in r²SCAN, with guessed springs for new bonds. Those that a local mode needs were then calculated, by further moves along it, until at least 95% of it lay along calculated moves. That analysis is by our own code. To compare methods, the screened hybrid HSE06 and the GGAs PBEsol and RPBE were each set to relax the defect in that cell, and to move one light atom there along its stiffest axis. All keep that one lattice. Each method's own would change its values. There is no dispersion term, spin–orbit coupling, temperature or zero-point expansion of the lattice.", "lab_check": "For modes of heavier atoms, r²SCAN passed a check against 45 measured lines in semiconductors, with none in an oxide. It found no mode for one. Its harmonic values of the rest were 2.0% off on average and 9% at worst, and its changes between defects in one host were 8% off, with the right sign in 269 of the 270 that were over 3%. HSE06 was about 2% off, and PBEsol and RPBE 3 to 4% too low. Over both H and heavier atoms, 45 isotope shifts were 4.6% off. Most of the measured lines were read in abstracts, reviews and tables, and no mode in a gap of the host's bands was among them.", "known_error": "In 95 defects in oxides, nitrides and other crystals with wide gaps, a cell of about twice this size changed local modes by 0.5% on average and 2.6% at most, but for one that relaxed otherwise. A 2×2×2 k-mesh changed those of about 120 defects by 0.2% on average and 3% at most. Harder PAW files at 950 eV changed 115 defects' modes by 0.5% on average and 7% at most. Moving every atom changed three defects' by at most 0.2%. A mode near a band's edge can count as local in one cell and not in another, and one can be missed if it's weakly localised, above all in a gap, or if it lies mostly on a displaced neighbour. Under 1,000 cm⁻¹ HSE06's values, which come from its forces, are now and then rough. ", "definitions": "A local mode here lies outside the perfect crystal's phonon bands (over 1% above their top, or in a gap and 2.5% clear of them), and has at least 30% of its kinetic energy on the light atoms and their neighbours. The defect's other atoms may have modes of their own, which are given apart, and only where they were calculated and lie over 2% above the bands. The point group is that of the atoms within about 3 Å of the defect, to 0.05 Å. Modes that it makes degenerate are given as one, at their mean, since the cell's shape and its k-points can split them, and can lower the point group too. Wavenumbers are harmonic unless they're called anharmonic, and are for each element's commonest isotope. Whether a mode shows in infrared absorption or Raman scattering isn't calculated. A light atom's force constants and own wavenumbers are with every other atom held, along its three principal axes, and aren't lines of a spectrum. Its quartiles are those of the wavenumbers among which its kinetic energy along that axis is shared once all atoms move. Inside the host's bands these are rough, since they rest mostly on the perfect crystal's force constants, and are no sharp lines. A small v is a vacancy.", "structure_in_r²SCAN": {"shape": "One Si lies 0.54 Å from a 7-fold site of Zr, with 3 O at 1.75 to 1.79 Å. One Ta lies on a 7-fold site of Zr, with 7 O at 1.99 to 2.23 Å. Those two atoms are 3.84 Å apart.", "point_group": "C1", "atoms_Å": {"Si#1": "0.000 0.000 0.000", "O#2": "-0.741 -1.330 0.854", "O#3": "-1.362 1.089 -0.121", "O#4": "-0.329 -0.586 -1.654", "Ta#5": "3.170 0.601 -2.090"}, "largest_force_left_eV/Å": 0.003}, "electrons_in_r²SCAN": {"net_spin_μB": 0, "least_gap_within_one_spin_at_the_k_point_eV": 0.99, "energies_of_other_net_spins_above_it_unrelaxed_eV": {"2 μB": 0.97}}, "top_of_the_host's_phonon_bands_in_r²SCAN": "806 cm⁻¹, from the force constants of a perfect cell of 144 sites. Those lack the long-range field of the longest longitudinal optical waves, which may lie higher, or in a gap. Without that field a gap among the optical bands can also close, and a mode in it then isn't listed.", "local_modes": "In r²SCAN none was found about Si#1, whose motion is shared among the host's own modes, or only weakly localised.", "light_atoms_in_r²SCAN": [{"atom": "Si#1", "neighbours_Å": {"O#2": 1.746, "O#3": 1.748, "O#4": 1.786}, "principal_axes": [{"axis": "-0.57 0.52 -0.64", "force_constant_eV/Å²": 20.6, "own_wavenumber_cm⁻¹": 448, "quartiles_cm⁻¹": [370, 420, 490]}, {"axis": "0.81 0.46 -0.36", "force_constant_eV/Å²": 16.9, "own_wavenumber_cm⁻¹": 405, "quartiles_cm⁻¹": [270, 400, 450]}, {"axis": "-0.10 0.72 0.68", "force_constant_eV/Å²": 14.8, "own_wavenumber_cm⁻¹": 379, "quartiles_cm⁻¹": [250, 340, 410]}]}], "own_wavenumber_of_Si#1_along_its_stiffest_axis": {"by_method_cm⁻¹": {"r²SCAN": 448, "HSE06": 441, "PBEsol": 420, "RPBE": 421}, "methods'_range_as_%_of_their_mean": 6.4}, "bonds_by_method_Å": {"mean from Si#1 to O#2, O#3 and O#4": {"r²SCAN": 1.76, "HSE06": 1.772, "PBEsol": 1.779, "RPBE": 1.781}}, "host_crystal": {"primitive_cell_Å": ["5.1534 0.0000 -0.0098", "0.0000 5.2249 0.0000", "-0.8617 0.0000 5.2606"], "supercell_matrices": {"72 sites": [[-1, 1, 1], [-1, -1, 1], [1, 0, 2]]}}, "run_times": ["r²SCAN relaxation, force constants and local modes, in VASP, in the small cell (72 atoms): 2,100 s on 16 vCPUs (AMD EPYC).", "HSE06 relaxation and displacements, in VASP, in the small cell (72 atoms): 5,135 s on 32 vCPUs (AMD EPYC).", "PBEsol relaxation and displacements, in VASP, in the small cell (72 atoms): 570 s on 16 vCPUs (AMD EPYC).", "RPBE relaxation and displacements, in VASP, in the small cell (72 atoms): 704 s on 16 vCPUs (Intel Xeon).", "r²SCAN single point at another spin, in VASP, in the small cell (72 atoms): 221 s on 16 vCPUs (AMD EPYC)."]}